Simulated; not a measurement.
{"series": "added HBr, on bare monoclinic WO₃(001)", "what_changes": "the coverage", "about": "These values are gathered from the members' own records, and the series may have further members that aren't given here. A pair of members is compared in the methods that have both. The methods disagree on it if two put it in opposite orders, each by more than any stated margin, and it's otherwise too close to tell if one is within that margin. Signs are counted likewise. A percentage is null where the mean size is within the margin. Agreement between methods doesn't show that they're right.", "quantities": [{"quantity": "the mean energy of HBr(g) → HBr(surface, split or whole), in eV", "methods_and_checks": ["r²SCAN+rVV10, on the lowest structures that a search on learned potentials and DFT's relaxations found. A mean or a change counts from the starting surface. RPBE, rev-vdW-DF2 and HSE06 are single points on the r²SCAN+rVV10 structures and lattice, and of those only rev-vdW-DF2 has dispersion. The cell keeps the untreated lattice, so a modified layer can be strained. Energies have no zero-point, thermal or spin–orbit terms, and none is a barrier. These values haven't been checked against measurements."], "members": [{"member": "0.9 per nm², or 1/2 for each (1×1) cell of the unreconstructed face", "note": "The added atoms lie on the surface, and break none of its back bonds. Still whole: 0 of the 1 HBr.", "r²SCAN+rVV10": -0.79, "RPBE": 0.2, "rev-vdW-DF2": -0.61, "HSE06": -0.29}, {"member": "1.8 per nm², or 1 for each (1×1) cell of the unreconstructed face", "note": "The added atoms lie on the surface, and break none of its back bonds. Still whole: 0 of the 2 HBr. Formed, and still on the surface: 1 H₂O (1 bonded to an atom of the surface).", "r²SCAN+rVV10": -0.98, "RPBE": 0.02, "rev-vdW-DF2": -0.8, "HSE06": -0.47}, {"member": "2.8 per nm², or 3/2 for each (1×1) cell of the unreconstructed face", "note": "The added atoms lie on the surface, and break none of its back bonds. Still whole: 0 of the 3 HBr. Formed, and still on the surface: 1 H₂O (1 bonded to an atom of the surface).", "r²SCAN+rVV10": -0.99, "RPBE": 0.02, "rev-vdW-DF2": -0.81, "HSE06": -0.49}, {"member": "3.7 per nm², or 2 for each (1×1) cell of the unreconstructed face", "note": "The added atoms lie on the surface, and break none of its back bonds. Still whole: 0 of the 4 HBr.", "r²SCAN+rVV10": -1.0, "RPBE": 0.07, "rev-vdW-DF2": -0.81, "HSE06": -0.48}, {"member": "5.5 per nm², or 3 for each (1×1) cell of the unreconstructed face", "note": "The added atoms lie on the surface, and break none of its back bonds. Still whole: 0 of the 6 HBr. Formed, and still on the surface: 2 H₃O⁺.", "r²SCAN+rVV10": -0.9, "RPBE": -0.04, "rev-vdW-DF2": -0.77, "HSE06": -0.48}], "agreement": {"margin": 0.03, "all methods": {"on_each_member's_sign": {"agree": 1, "disagree": 2, "too_close_to_tell": 2}, "on_each_pair's_order": {"agree": 4, "disagree": 3, "too_close_to_tell": 3}}, "RPBE against r²SCAN+rVV10": {"on_each_member's_sign": {"agree": 1, "disagree": 2, "too_close_to_tell": 2}, "on_each_pair's_order": {"agree": 4, "disagree": 3, "too_close_to_tell": 3}, "mean_difference": 0.986, "mean_absolute_difference_as_percent_of_the_mean_size": 105.8, "mean_absolute_difference_in_changes_between_members_as_percent_of_their_mean_size": 86.3}, "rev-vdW-DF2 against r²SCAN+rVV10": {"on_each_member's_sign": {"agree": 5, "disagree": 0}, "on_each_pair's_order": {"agree": 6, "disagree": 0, "too_close_to_tell": 4}, "mean_difference": 0.172, "mean_absolute_difference_as_percent_of_the_mean_size": 18.5, "mean_absolute_difference_in_changes_between_members_as_percent_of_their_mean_size": 23.5}, "HSE06 against r²SCAN+rVV10": {"on_each_member's_sign": {"agree": 5, "disagree": 0}, "on_each_pair's_order": {"agree": 4, "disagree": 0, "too_close_to_tell": 6}, "mean_difference": 0.49, "mean_absolute_difference_as_percent_of_the_mean_size": 52.6, "mean_absolute_difference_in_changes_between_members_as_percent_of_their_mean_size": 41.2}}}, {"quantity": "the rise of the vacuum level over the slab's inside, in eV", "methods_and_checks": ["r²SCAN+rVV10, on the lowest structures that a search on learned potentials and DFT's relaxations found. A mean or a change counts from the starting surface. RPBE, rev-vdW-DF2 and HSE06 are single points on the r²SCAN+rVV10 structures and lattice, and of those only rev-vdW-DF2 has dispersion. The cell keeps the untreated lattice, so a modified layer can be strained. Energies have no zero-point, thermal or spin–orbit terms, and none is a barrier. These values haven't been checked against measurements."], "members": [{"member": "0.9 per nm², or 1/2 for each (1×1) cell of the unreconstructed face", "r²SCAN+rVV10": 0.19, "RPBE": 0.19, "rev-vdW-DF2": 0.15, "HSE06": 0.21}, {"member": "1.8 per nm², or 1 for each (1×1) cell of the unreconstructed face", "r²SCAN+rVV10": -0.01, "RPBE": -0.02, "rev-vdW-DF2": -0.09, "HSE06": -0.01}, {"member": "2.8 per nm², or 3/2 for each (1×1) cell of the unreconstructed face", "r²SCAN+rVV10": 0.08, "RPBE": 0.07, "rev-vdW-DF2": -0.01, "HSE06": 0.11}, {"member": "3.7 per nm², or 2 for each (1×1) cell of the unreconstructed face", "r²SCAN+rVV10": 0.46, "RPBE": 0.44, "rev-vdW-DF2": 0.33, "HSE06": 0.51}, {"member": "5.5 per nm², or 3 for each (1×1) cell of the unreconstructed face", "r²SCAN+rVV10": -0.19, "RPBE": -0.22, "rev-vdW-DF2": -0.31, "HSE06": -0.17}], "agreement": {"margin": 0.03, "all methods": {"on_each_member's_sign": {"agree": 3, "disagree": 0, "too_close_to_tell": 2}, "on_each_pair's_order": {"agree": 10, "disagree": 0}}, "RPBE against r²SCAN+rVV10": {"on_each_member's_sign": {"agree": 4, "disagree": 0, "too_close_to_tell": 1}, "on_each_pair's_order": {"agree": 10, "disagree": 0}, "mean_difference": -0.014, "mean_absolute_difference_as_percent_of_the_mean_size": 7.5, "mean_absolute_difference_in_changes_between_members_as_percent_of_their_mean_size": 4.7}, "rev-vdW-DF2 against r²SCAN+rVV10": {"on_each_member's_sign": {"agree": 3, "disagree": 0, "too_close_to_tell": 2}, "on_each_pair's_order": {"agree": 10, "disagree": 0}, "mean_difference": -0.092, "mean_absolute_difference_as_percent_of_the_mean_size": 49.5, "mean_absolute_difference_in_changes_between_members_as_percent_of_their_mean_size": 14.7}, "HSE06 against r²SCAN+rVV10": {"on_each_member's_sign": {"agree": 4, "disagree": 0, "too_close_to_tell": 1}, "on_each_pair's_order": {"agree": 10, "disagree": 0}, "mean_difference": 0.024, "mean_absolute_difference_as_percent_of_the_mean_size": 12.9, "mean_absolute_difference_in_changes_between_members_as_percent_of_their_mean_size": 7.3}}}, {"quantity": "the energy to take off WO₂Br₂(g), in eV", "methods_and_checks": ["r²SCAN+rVV10. Each value is one local removal from the lowest structure that a search found, with ligands from within 5 Å. What stays behind was only relaxed, so a value is an upper bound, and can jump by several eV between members with the atom that was within reach and how well its hole heals. All the methods share those structures, so their agreement doesn't make such a jump a trend in etching. None has been checked against a measurement. RPBE, rev-vdW-DF2 and HSE06 are single points on the r²SCAN+rVV10 structures and lattice, and of those only rev-vdW-DF2 has dispersion. The cell keeps the untreated lattice, so a modified layer can be strained. Energies have no zero-point, thermal or spin–orbit terms, and none is a barrier."], "members": [{"member": "1.8 per nm², or 1 for each (1×1) cell of the unreconstructed face", "note": "Bonds cut: 5 W–O and 1 W–Br. It had 3 of its 4 ligands, and took 1 from other atoms.", "r²SCAN+rVV10": 4.48, "RPBE": 1.17, "rev-vdW-DF2": 3.84, "HSE06": 2.81}, {"member": "2.8 per nm², or 3/2 for each (1×1) cell of the unreconstructed face", "note": "Bonds cut: 5 W–O and 1 W–Br. It had 3 of its 4 ligands, and took 1 from other atoms.", "r²SCAN+rVV10": 4.25, "RPBE": 0.82, "rev-vdW-DF2": 3.64, "HSE06": 2.53}, {"member": "3.7 per nm², or 2 for each (1×1) cell of the unreconstructed face", "note": "Bonds cut: 6 W–O and 2 W–Br. It had 2 of its 4 ligands, and took 2 from other atoms.", "r²SCAN+rVV10": 4.17, "RPBE": 0.63, "rev-vdW-DF2": 3.53, "HSE06": 2.5}, {"member": "5.5 per nm², or 3 for each (1×1) cell of the unreconstructed face", "note": "Bonds cut: 5 W–O and 1 W–Br. It had 3 of its 4 ligands, and took 1 from other atoms. With the rest in its lowest known form it would be 4.25 eV in r²SCAN+rVV10.", "r²SCAN+rVV10": 4.52, "RPBE": 1.05, "rev-vdW-DF2": 3.97, "HSE06": 2.84}], "agreement": {"margin": 0.03, "all methods": {"on_each_member's_sign": {"agree": 4, "disagree": 0}, "on_each_pair's_order": {"agree": 4, "disagree": 1, "too_close_to_tell": 1}}, "RPBE against r²SCAN+rVV10": {"on_each_member's_sign": {"agree": 4, "disagree": 0}, "on_each_pair's_order": {"agree": 5, "disagree": 1}, "mean_difference": -3.44, "mean_absolute_difference_as_percent_of_the_mean_size": 78.9, "mean_absolute_difference_in_changes_between_members_as_percent_of_their_mean_size": 57.0}, "rev-vdW-DF2 against r²SCAN+rVV10": {"on_each_member's_sign": {"agree": 4, "disagree": 0}, "on_each_pair's_order": {"agree": 6, "disagree": 0}, "mean_difference": -0.61, "mean_absolute_difference_as_percent_of_the_mean_size": 14.0, "mean_absolute_difference_in_changes_between_members_as_percent_of_their_mean_size": 23.4}, "HSE06 against r²SCAN+rVV10": {"on_each_member's_sign": {"agree": 4, "disagree": 0}, "on_each_pair's_order": {"agree": 4, "disagree": 0, "too_close_to_tell": 2}, "mean_difference": -1.69, "mean_absolute_difference_as_percent_of_the_mean_size": 38.7, "mean_absolute_difference_in_changes_between_members_as_percent_of_their_mean_size": 12.5}}}, {"quantity": "the energy to take off H₂O(g), in eV", "methods_and_checks": ["r²SCAN+rVV10. Each value is one local removal from the lowest structure that a search found, with ligands from within 5 Å. What stays behind was only relaxed, so a value is an upper bound, and can jump by several eV between members with the atom that was within reach and how well its hole heals. All the methods share those structures, so their agreement doesn't make such a jump a trend in etching. None has been checked against a measurement. RPBE, rev-vdW-DF2 and HSE06 are single points on the r²SCAN+rVV10 structures and lattice, and of those only rev-vdW-DF2 has dispersion. The cell keeps the untreated lattice, so a modified layer can be strained. Energies have no zero-point, thermal or spin–orbit terms, and none is a barrier."], "members": [{"member": "1.8 per nm², or 1 for each (1×1) cell of the unreconstructed face", "note": "Bonds cut: 1 W–O. It had 2 of its 2 ligands already.", "r²SCAN+rVV10": 1.42, "RPBE": 0.5, "rev-vdW-DF2": 1.23, "HSE06": 0.99}, {"member": "2.8 per nm², or 3/2 for each (1×1) cell of the unreconstructed face", "note": "Bonds cut: 1 W–O. It had 2 of its 2 ligands already.", "r²SCAN+rVV10": 1.3, "RPBE": 0.4, "rev-vdW-DF2": 1.09, "HSE06": 0.91}, {"member": "3.7 per nm², or 2 for each (1×1) cell of the unreconstructed face", "note": "Bonds cut: 2 W–O and 2 O–H. It had none of its 2 ligands, and took 2 from other atoms.", "r²SCAN+rVV10": 2.33, "RPBE": 1.28, "rev-vdW-DF2": 2.09, "HSE06": 1.93}, {"member": "5.5 per nm², or 3 for each (1×1) cell of the unreconstructed face", "note": "Bonds cut: 1 O–H. It had 2 of its 2 ligands already.", "r²SCAN+rVV10": 1.12, "RPBE": 0.68, "rev-vdW-DF2": 1.02, "HSE06": 0.93}], "agreement": {"margin": 0.03, "all methods": {"on_each_member's_sign": {"agree": 4, "disagree": 0}, "on_each_pair's_order": {"agree": 4, "disagree": 2}}, "RPBE against r²SCAN+rVV10": {"on_each_member's_sign": {"agree": 4, "disagree": 0}, "on_each_pair's_order": {"agree": 4, "disagree": 2}, "mean_difference": -0.828, "mean_absolute_difference_as_percent_of_the_mean_size": 53.6, "mean_absolute_difference_in_changes_between_members_as_percent_of_their_mean_size": 49.3}, "rev-vdW-DF2 against r²SCAN+rVV10": {"on_each_member's_sign": {"agree": 4, "disagree": 0}, "on_each_pair's_order": {"agree": 6, "disagree": 0}, "mean_difference": -0.185, "mean_absolute_difference_as_percent_of_the_mean_size": 12.0, "mean_absolute_difference_in_changes_between_members_as_percent_of_their_mean_size": 11.7}, "HSE06 against r²SCAN+rVV10": {"on_each_member's_sign": {"agree": 4, "disagree": 0}, "on_each_pair's_order": {"agree": 5, "disagree": 0, "too_close_to_tell": 1}, "mean_difference": -0.353, "mean_absolute_difference_as_percent_of_the_mean_size": 22.9, "mean_absolute_difference_in_changes_between_members_as_percent_of_their_mean_size": 19.5}}}]}